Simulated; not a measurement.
{"formula": "Ca2MnPt7P3", "space_group": "I-4m2", "property": "Bader charges", "method": {"name": "r²SCAN, with Bader's analysis of the density", "program": "our DFT code", "known_error": "In our tests on over 100 crystals, our DFT code's and VASP's mean charges of an element differed by 0.01 e in the median, and by about 0.3 e at most, in perchlorates, where our DFT code's match a calculation with all the electrons."}, "notes": ["Sites are numbered by element in the order of the structure's list, and are given only where an element's atoms differ by 0.05 e or more.", "A Bader charge is not an oxidation state: in a salt it's usually smaller, and in an alloy it also counts how the atoms share the space.", "Our own script averages the atoms' charges, and gives any maximum of the density on a bond between two like atoms of a non-metal or metalloid to those atoms.", "Electrons between the atoms, as in an electride, count as an atom's unless the density has a maximum there.", "The values leave out spin–orbit coupling.", "The remaining notes are on the crystal's structure and ground state.", "r²SCAN can give a metal moments that are too large, or that the real one lacks, and can choose the wrong order."], "caution": "The crystal's structure or ground state is in some doubt; see the notes after the results.", "structure": {"cell": {"a": 4.028, "c": 26.874}, "sites": [["Ca", "4e", 0, 0, 0.1656], ["Mn", "2a", 0, 0, 0], ["Pt", "2b", 0, 0, 0.5], ["Pt", "4e", 0, 0, 0.2929], ["Pt", "4f", 0, 0.5, 0.0729], ["Pt", "4f", 0, 0.5, 0.5742], ["P", "2c", 0, 0.5, 0.25], ["P", "4e", 0, 0, 0.3777]], "relaxed_in": "r²SCAN", "starting_structure": "a guess, made by putting other elements into another crystal's structure, and relaxing or resizing it with learned potentials"}, "values": {"mean_charges_e": {"Ca": 1.44, "Mn": 1.12, "Pt": -0.53, "P": -0.09}, "charges_of_unlike_sites_e": {"Pt1": -0.49, "Pt2": -0.76, "Pt3": -0.43, "Pt4": -0.43, "P1": -0.25, "P2": -0.02}, "mean_basin_volumes_Å3": {"Ca": 12.2, "Mn": 10.2, "Pt": 19.9, "P": 14.7}}, "ground_state": {"method": "r²SCAN", "program": "our DFT code", "energy_above_hull_meV_per_atom": 0, "magnetic_order": "ferromagnetic", "kind_of_order_is_decided_in_this_method": false}, "notes_on_the_results": {"notes": ["The remaining notes are on the crystal's structure and ground state.", "The magnetic order is undecided, since the lowest states are too close to rank with confidence."]}, "run_times": {"this_property": ["Our DFT code, r²SCAN single point with Bader charges (13 atoms, 400 k-points, spin-polarised): 49 s on 16 vCPUs (AMD EPYC)."]}}